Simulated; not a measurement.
{"formula": "Ti3NbGa2", "space_group": "P-3m1", "property": "orbital make-up of the electronic states", "method": {"name": "r²SCAN, with Löwdin's projections of the states", "program": "our DFT code", "known_error": "In our tests on 61 crystals, our DFT code and VASP agreed within 0.05 eV on a centre and 1 point on a share nine times in ten, but another choice of orbitals often changes a share by 10 to 60% of itself, and typically moves a centre by 0.1 eV, or by 0.3 for an early metal's d and 0.7 for a metal's p."}, "notes": ["Our DFT code projects the states on free atoms' orbitals, made orthogonal by Löwdin's method, and our own script averages over energy, so counts and shares are approximate.", "A shell's centre is the mean energy of the middle 80% of its filled states, over all its element's atoms, and its marks are the means around their 10% and 90% points. Its count includes its share of the bonds, so a formally empty shell has one too.", "Energies are from the Fermi level, and states are counted down to −17 eV. A shell may have gaps between its marks, so its centre is a mean and needn't be a level. Weight in a distant band can pull a mark far out, and the centre too.", "Densities of states are of both spins, and are converged to about 5%, except beside narrow peaks and in dips. Those at the Fermi level are averaged over about 0.1 eV, so beside a steep edge they take in its tail.", "The rest of the states lies in shells that aren't named, such as most elements' outer s, or in no orbital, as between the atoms. Most metals' empty p shells aren't projected on, so their neighbours' counts and shares take in part of that weight."], "caution": "The crystal's structure or ground state is in some doubt; see the notes after the results.", "structure": {"cell": {"a": 4.538, "c": 5.419}, "sites": [["Ti", "1a", 0, 0, 0], ["Ti", "2d", "1/3", "2/3", 0.2708], ["Nb", "1b", 0, 0, 0.5], ["Ga", "2d", "1/3", "2/3", 0.7639]], "relaxed_in": "r²SCAN", "starting_structure": "a guess, made by putting other elements into another crystal's structure, and relaxing or resizing it with learned potentials"}, "values": {"filled_shells": {"Ti 3d": {"electrons_per_atom": 2.9, "centre_eV": -1.42, "lower_mark_eV": -4.0, "upper_mark_eV": -0.3}, "Nb 4d": {"electrons_per_atom": 4.4, "centre_eV": -1.59, "lower_mark_eV": -4.3, "upper_mark_eV": -0.4}, "Ga 4s": {"electrons_per_atom": 1.2, "centre_eV": -6.83, "lower_mark_eV": -8.1, "upper_mark_eV": -4.2}, "Ga 4p": {"electrons_per_atom": 2.6, "centre_eV": -2.4, "lower_mark_eV": -4.6, "upper_mark_eV": -0.9}}, "states_at_the_fermi_level_per_eV_per_atom": 0.68, "mean_states_per_eV_per_atom_in_ranges_from_the_fermi_level": {"−1.5 to 0 eV": 1.01, "−0.3 to 0 eV": 0.77, "0 to 0.3 eV": 0.6, "0 to 1.5 eV": 0.8}, "shares_at_the_fermi_level_percent": {"Ti 3d": 67, "Nb 4d": 20, "Ga 4p": 7, "Ga 4s": 1, "the rest": 5}, "states_at_the_fermi_level_per_eV_per_atom_of_its_element": {"Ti 3d": 0.91, "Nb 4d": 0.81, "Ga 4s": 0.014, "Ga 4p": 0.15}}, "ground_state": {"method": "r²SCAN", "program": "our DFT code", "energy_above_hull_meV_per_atom": 0, "magnetic_order": "antiferromagnetic"}, "notes_on_the_results": {"notes": ["Within 1.5 eV of the Fermi level the density of states, per eV and atom and averaged over about 0.1 eV, is highest (1.27) at the lower end of that range. Within 1.5 eV of the Fermi level it is lowest (0.46) at +0.45 eV.", "The remaining notes are on the crystal's structure and ground state.", "DFT often gives a metal weak moments that the real one lacks, so this one's may not be real."]}, "run_times": {"this_property": ["Our DFT code, r²SCAN single point with density of states (12 atoms, 280 k-points, 1,620-point k-mesh for the density of states, spin-polarised): 64 s on 16 vCPUs (AMD EPYC)."]}}